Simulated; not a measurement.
{"material": "Fddd TiSi₂(001) on Fm-3m Rb₂PbCl₆(111)", "family": "metals on semiconductors and insulators", "design": {"substrate": "Rb2PbCl6", "film": "TiSi2", "fit": 1}, "method": "One abrupt interface between two stoichiometric slabs in vacuum, at 0 K, with the film strained to the substrate. Indices are on the axes of each space group's standard setting. Each crystal was relaxed beforehand in r²SCAN+rVV10 in VASP. The learned potential PET-MAD ranked its faces and endings, and with D3 chose the arrangement, and but for magnetic metals and some other magnets set the film's thinning and inner displacements and each slab's far face, which DFT holds as they are. r²SCAN+rVV10 in our DFT code (PAW, 480 eV, dipole correction) relaxed up to 6 Å on each side of the interface, and the same atoms of each slab alone, for up to three pairs of endings. The values are those of the pair with the highest work of separation less the cost of its two cuts, which is the potential's less what the bare slabs gain in DFT. Band edges are those of the unstrained bulk crystals in HSE06, plus any spin–orbit shift from r²SCAN in VASP, lined up by the atoms' potentials in each slab's middle, and followed to the interface along any field there.", "check_against_measurements": {"summary": "The barriers were compared with published measurements on 249 pairs, whatever face was measured and with a pair's two barriers related by its measured gap, and were 0.45 eV off for electrons and 0.53 for holes (root mean square), with the largest misses on wide gaps. Their differences between two substrates under one metal beat predicting none, though for electrons only narrowly without the gaps of over 5 eV, but those between two metals on one substrate didn't: they were 0.44 eV off against 0.38, though 70% of those measured at 0.2 eV or more had the right sign. The works were compared with those of 62 pairs, mostly from liquid drops on ceramics or glass and then raised by 28% (the median by which the solid metals' calculated surface energies exceed their liquids' measured surface tensions), and were 0.76 J/m² too high on average, most of all on nitrides, SiC and diamond, and their differences were worse than predicting none (1.04 against 0.54 J/m²). The dipole is unchecked. Where two metals' barriers were calculated to differ by 0.65 eV or more, the measured difference was typically a third of that, so a ranking of metals is the calculation's, and may not hold in real contacts. The 25 electron barriers that were calculated at 0.6 eV or less, with 1.5 eV or more for holes, were 0.5 eV too low on average. About a fifth of the library was added after this comparison: most of its magnets, ordered alloys and semimetals, every crystal of over 24 atoms, and those with Pr, Nd or a noble gas. Eleven electron barriers with those metals, seven of them Cr's, were then 0.77 eV off, or 0.43 without Cr on BN, which was 2.2 eV too low. Three more were stopped unfinished.", "properties": {"electron barrier": {"bar": "missed, with an error in a change of substrate of 0.63 eV, against a bar of 0.40 and 1.31 for predicting no change", "least_change_taken_as_resolved": "0.65 eV"}, "hole barrier": {"bar": "missed, with an error in a change of substrate of 0.80 eV, against a bar of 0.40 and 1.71 for predicting no change", "least_change_taken_as_resolved": "0.8 eV"}}, "failed": {"a barrier's change between two metals on one substrate": "an error of 0.44 eV, against a bar of 0.40 and 0.38 for predicting no change", "work of separation": "an error in a change of 1.04 J/m², against a bar of 0.45 and 0.54 for predicting no change"}}, "known_limit": "Against measurements of liquid metals on crystals with a gap, this method's works of separation did worse than predicting no change. They are those of ideal, clean faces, and can be many times the measured ones, above all on diamond, SiC and nitrides. Our DFT code often warns that a k-mesh, which is shifted off Γ, lacks the crystal's symmetry. For 107 bulk crystals with that warning, the HSE06 gaps were within 0.1 eV of VASP's. Its effect on the slabs is untested.", "warnings": ["Nothing tests how far the two crystals would react in time, or whether this interface could be grown. Other faces, endings or oxygen contents can give very different values."], "caution": "Some of these results are doubtful; see the notes after them.", "substrate": {"formula": "Rb2PbCl6", "space_group": "Fm-3m", "lattice_lengths_A": [10.141, 10.141, 10.141], "face": "(111)", "cells_in_the_ending": 1, "outer_planes_before_relaxing": "RbCl₃, Pb at 1.5 Å, RbCl₃ at 2.9 Å", "on_the_relaxed_bare_face": "each element's outermost atom lies at a depth of 0.0 Å for Cl, 0.3 Å for Rb and 1.4 Å for Pb", "hse06_gap_eV": 2.28, "r2scan_rvv10_gap_without_spin_orbit_coupling_eV": 1.46, "spin_orbit_coupling_included": true, "bare_ionisation_energy_eV": 7.91, "bare_electron_affinity_eV": 5.63}, "film": {"formula": "TiSi2", "space_group": "Fddd", "lattice_lengths_A": [4.777, 8.226, 8.508], "face": "(001)", "cells_in_the_ending": 1, "outer_planes_before_relaxing": "TiSi₂, TiSi₂ at 2.1 Å", "on_the_relaxed_bare_face": "each element's outermost atom lies at a depth of 0.0 Å for Ti and 0.0 Å for Si", "note": "The lattice lengths are the unstrained crystal's, and the bare levels the strained film's.", "bare_work_function_eV": 3.8}, "fit": "7 cells of TiSi₂(001) on 3 of Rb₂PbCl₆(111), with [210] along [1-21], in 133.6 Å² and 234 atoms; the film is strained by −1.2% and −1.7% in the plane and +0.9% along its normal", "values": {"electron_barrier_eV": -0.4, "hole_barrier_eV": 2.68, "work_of_separation_J_per_m2": 1.9, "shortest_distance_across_A": 2.27, "interface_dipole_eV": -1.43}, "standard_errors": {"electron_barrier_eV": 0.4, "hole_barrier_eV": 0.4, "interface_dipole_eV": 0.4}, "definitions": {"electron_barrier_eV": "The substrate's conduction edge less the Fermi level.", "hole_barrier_eV": "The Fermi level less the substrate's valence edge.", "work_of_separation_J_per_m2": "The energy to part the interface into two relaxed slabs, with the film still strained.", "shortest_distance_across_A": "The shortest distance between an atom of the substrate and one of the film.", "interface_dipole_eV": "How far joining raises the film's levels against the substrate's, from where a common vacuum level puts them.", "standard_errors": "Rough allowances for tied endings, a field in a slab, charge in r²SCAN's bands or a semimetal's gap on the k-mesh. They aren't statistical, and leave out the method's own error."}, "search": ["the learned potential PET-MAD, with D3's dispersion, relaxed 32 placings, and has a work of separation of 1.89 J/m² for this one", "Rb₂PbCl₆ ends, before relaxing and in one cell of its face, in RbCl₃, Pb at 1.5 Å, RbCl₃ at 2.9 Å", "TiSi₂ ends, before relaxing and in one cell of its face, in TiSi₂, TiSi₂ at 2.1 Å"], "other_endings": [], "bonding": "shortest distance across 2.27 Å (Si–Cl, the film's atom first); contacts within 1.17 times their covalent radii and 0.7 Å of both atoms' shortest: Si–Cl 1.5 per nm² at 2.27–2.32 Å, Ti–Cl 6.7 per nm² at 2.32–2.76 Å", "structure": {"cell_A": [[0.0, 12.42, 0.0], [-10.756, -6.21, 0.0], [0.0, 0.0, 50.4]], "symbols": "Rb Cl Cl Cl Pb Cl Cl Cl Rb Rb Cl Cl Cl Pb Cl Cl Cl Rb Rb Cl Cl Cl Pb Cl Cl Cl Rb Rb Cl Cl Cl Pb Cl Cl Cl Rb Rb Cl Cl Cl Pb Cl Cl Cl Rb Rb Cl Cl Cl Pb Cl Cl Cl Rb Rb Cl Cl Cl Pb Cl Cl Cl Rb Rb Cl Cl Cl Pb Cl Cl Cl Rb Rb Cl Cl Cl Pb Cl Cl Cl Rb Rb Cl Cl Cl Pb Cl Cl Cl Rb Rb Cl Cl Cl Pb Cl Cl Cl Rb Rb Cl Cl Cl Pb Cl Cl Cl Rb Ti Si Si Ti Si Si Ti Si Si Ti Si Si Ti Si Si Ti Si Si Ti Si Si Ti Si Si Ti Si Si Ti Si Si Ti Si Si Ti Si Si Ti Si Si Ti Si Si Ti Si Si Ti Si Si Ti Si Si Ti Si Si Ti Si Si Ti Si Si Ti Si Si Ti Si Si Ti Si Si Ti Si Si Ti Si Si Ti Si Si Ti Si Si Ti Si Si Ti Si Si Ti Si Si Ti Si Si Ti Si Si Ti Si Si Ti Si Si Ti Si Si Ti Si Si Ti Si Si Ti Si Si Ti Si Si Ti Si Si Ti Si Si Ti Si Si", "substrate_atoms": 108, "positions_from_the_learned_potential_A": [[-7.17, 4.14, 7.86], [-1.82, 1.05, 7.6], [-3.59, 4.12, 7.59], [-5.36, 1.06, 7.59], [-7.17, 0.0, 9.01], [-8.98, 5.19, 10.53], [-7.17, 2.05, 10.53], [-5.36, 5.19, 10.53], [-3.58, 2.07, 10.57], [-7.17, 0.0, 13.48], [-5.38, 3.1, 13.48], [-3.59, 0.0, 13.48], [-1.79, 3.1, 13.48], [-3.59, 2.07, 14.94], [-1.79, 1.04, 16.41], [-3.59, 4.14, 16.41], [-5.38, 1.04, 16.41], [-7.17, 4.14, 16.41], [-3.59, 2.07, 19.33], [-8.96, 5.17, 19.34], [-7.17, 2.07, 19.34], [-5.38, 5.17, 19.34], [-7.17, 4.14, 20.8], [-5.38, 3.11, 22.26], [-7.17, 6.21, 22.26], [-8.96, 3.11, 22.26], [-7.17, 0.0, 22.26], [-6.55, 4.55, 24.98], [-1.74, 1.1, 25.43], [-3.41, 4.2, 26.01], [-4.92, 0.18, 26.97], [-7.47, -0.16, 27.22], [-8.62, 5.16, 29.68], [-7.31, 1.6, 29.84], [-4.49, 4.32, 29.73], [-2.84, 2.1, 28.4], [-10.76, -2.07, 7.86], [-5.41, 7.26, 7.6], [-7.17, -2.09, 7.59], [-8.94, -5.15, 7.59], [-10.75, -6.21, 9.01], [-1.81, 5.19, 10.53], [-0.0, 2.05, 10.53], [-8.94, -1.02, 10.53], [-7.17, -4.14, 10.57], [-0.0, 0.0, 13.48], [-8.96, -3.11, 13.48], [-7.17, 6.21, 13.48], [-5.38, -3.11, 13.48], [-7.17, -4.14, 14.94], [-5.38, 7.25, 16.41], [-7.17, -2.07, 16.41], [-8.96, -5.17, 16.41], [-10.76, -2.07, 16.41], [-7.17, -4.14, 19.33], [-1.79, 5.17, 19.34], [0.0, 2.07, 19.34], [-8.96, -1.04, 19.34], [-0.0, 4.14, 20.8], [-8.96, -3.1, 22.26], [-0.0, 6.21, 22.26], [-1.79, 3.11, 22.26], [-0.0, 0.0, 22.26], [-0.03, 3.91, 24.83], [-4.77, 7.54, 25.88], [-7.43, -1.91, 25.23], [-8.91, 6.85, 25.47], [-0.12, 12.27, 27.0], [-1.85, 8.41, 29.83], [-10.26, -3.61, 29.6], [-10.56, -0.23, 30.04], [-7.44, -3.98, 27.73], [-3.58, -2.07, 7.86], [-8.99, 1.05, 7.6], [-0.0, 10.33, 7.59], [-1.77, 7.27, 7.59], [-3.58, 6.21, 9.01], [-5.39, -1.02, 10.53], [-3.59, 8.26, 10.53], [-1.77, 11.4, 10.53], [-10.76, 2.07, 10.57], [-3.59, 6.21, 13.48], [-1.79, 9.31, 13.48], [-0.0, 6.21, 13.48], [-8.96, 3.1, 13.48], [0.0, 8.28, 14.94], [-8.96, 1.04, 16.41], [-0.0, 10.35, 16.41], [-1.79, 7.25, 16.41], [-3.59, -2.07, 16.41], [0.0, 8.28, 19.33], [-5.38, -1.04, 19.34], [-3.59, 8.28, 19.34], [-1.79, -1.04, 19.34], [-3.59, 10.35, 20.8], [-1.79, 9.32, 22.26], [-3.59, -0.0, 22.26], [-5.38, -3.1, 22.26], [-3.59, 6.21, 22.26], [-3.68, -1.95, 24.89], [-8.02, 1.82, 25.67], [-0.49, 10.11, 25.67], [-0.64, 6.51, 26.53], [-3.08, 6.32, 27.58], [-6.05, -1.36, 30.11], [-5.29, 7.73, 29.8], [-2.44, -0.73, 29.71], [-9.93, 2.54, 28.23], [-6.39, -1.8, 42.81], [-5.81, 0.87, 42.76], [-3.91, -0.93, 42.75], [-7.16, 0.42, 40.65], [-4.62, 1.33, 40.65], [-5.1, -1.39, 40.64], [-4.85, -0.03, 38.52], [-2.77, 10.59, 38.52], [-6.94, 1.77, 38.51], [-4.08, -2.25, 36.41], [-6.17, -0.45, 36.38], [-3.54, 0.38, 36.42], [-6.39, -1.8, 34.21], [-5.85, 0.83, 34.23], [-3.82, -0.88, 34.3], [-2.53, -0.48, 32.01], [-4.6, 1.33, 32.18], [-4.98, -1.28, 32.14], [-9.47, -5.35, 42.81], [-8.88, -2.68, 42.76], [-6.98, 7.94, 42.75], [-10.24, -3.13, 40.65], [-7.69, -2.21, 40.65], [-8.17, 7.48, 40.64], [-7.93, -3.58, 38.52], [-5.84, 7.04, 38.52], [-10.01, -1.78, 38.51], [-7.16, 6.64, 36.4], [-9.25, -3.98, 36.41], [-6.61, -3.14, 36.39], [-9.48, -5.35, 34.3], [-8.99, -2.73, 34.27], [-6.91, 7.99, 34.28], [-5.62, 8.36, 32.03], [-7.85, -2.29, 32.22], [-8.1, 7.51, 32.23], [-4.86, 6.18, 42.81], [-4.27, 8.86, 42.76], [-2.37, 7.05, 42.75], [-5.63, 8.4, 40.65], [-3.08, 9.32, 40.65], [-3.56, 6.59, 40.64], [-3.32, 7.95, 38.52], [-1.23, 6.16, 38.52], [-5.4, -2.67, 38.51], [-2.55, 5.75, 36.4], [-4.64, 7.54, 36.41], [-2.0, 8.37, 36.4], [-4.86, 6.19, 34.31], [-4.35, 8.82, 34.29], [-2.28, 7.1, 34.27], [-1.04, 7.53, 31.93], [-3.2, 9.25, 32.24], [-3.48, 6.66, 32.26], [-1.78, 9.73, 42.81], [-1.2, -0.01, 42.76], [-10.06, 4.39, 42.75], [-2.55, -0.47, 40.65], [-0.01, 0.45, 40.65], [-0.49, 10.14, 40.64], [-0.24, 11.5, 38.52], [-8.92, 3.5, 38.52], [-2.33, 0.88, 38.51], [-10.23, 3.07, 36.4], [-1.55, 11.08, 36.4], [-9.69, 5.71, 36.41], [-1.79, 9.73, 34.27], [-1.28, -0.06, 34.29], [-9.98, 4.44, 34.28], [-8.69, 4.86, 32.0], [-0.08, 0.39, 32.24], [-0.39, 10.22, 32.22], [-7.93, 2.63, 42.81], [-7.34, 5.31, 42.76], [-5.45, 3.51, 42.75], [-8.7, 4.85, 40.65], [-6.15, 5.77, 40.65], [-6.64, 3.04, 40.64], [-6.39, 4.41, 38.52], [-4.31, 2.61, 38.52], [-8.48, 6.2, 38.51], [-5.62, 2.18, 36.4], [-7.7, 3.98, 36.41], [-5.08, 4.83, 36.41], [-7.93, 2.63, 34.28], [-7.44, 5.26, 34.29], [-5.37, 3.56, 34.29], [-4.13, 4.0, 32.01], [-6.25, 5.73, 32.27], [-6.56, 3.12, 32.25], [-3.32, 1.75, 42.81], [-2.73, 4.42, 42.76], [-0.84, 2.62, 42.75], [-4.09, 3.96, 40.65], [-1.54, 4.88, 40.65], [-2.03, 2.16, 40.64], [-1.78, 3.52, 38.52], [-10.45, -4.49, 38.52], [-3.87, 5.32, 38.51], [-1.01, 1.31, 36.4], [-3.09, 3.11, 36.42], [-0.47, 3.95, 36.37], [-3.33, 1.75, 34.33], [-2.82, 4.38, 34.29], [-0.79, 2.66, 34.23], [-10.26, -3.22, 31.96], [-1.66, 4.74, 32.22], [-2.08, 2.15, 32.17], [-0.25, 5.3, 42.81], [-10.42, 1.76, 42.76], [-8.52, -0.04, 42.75], [-1.02, 7.51, 40.65], [-9.23, 2.22, 40.65], [-9.71, -0.5, 40.64], [-9.46, 0.86, 38.52], [-7.38, -0.94, 38.52], [-0.79, 8.86, 38.51], [-8.7, -1.36, 36.39], [-0.03, 6.64, 36.39], [-8.15, 1.26, 36.39], [-0.24, 5.3, 34.2], [-10.49, 1.71, 34.26], [-8.43, 0.01, 34.26], [-7.12, 0.43, 31.98], [-9.29, 2.17, 32.22], [-9.59, -0.41, 32.06]], "relaxed_positions_A": [[-7.17, 4.14, 7.86], [-1.82, 1.05, 7.6], [-3.59, 4.12, 7.59], [-5.36, 1.06, 7.59], [-7.17, 0.0, 9.01], [-8.98, 5.19, 10.53], [-7.17, 2.05, 10.53], [-5.36, 5.19, 10.53], [-3.58, 2.07, 10.57], [-7.17, 0.0, 13.48], [-5.38, 3.1, 13.48], [-3.59, 0.0, 13.48], [-1.79, 3.1, 13.48], [-3.59, 2.07, 14.94], [-1.79, 1.04, 16.41], [-3.59, 4.14, 16.41], [-5.38, 1.04, 16.41], [-7.17, 4.14, 16.41], [-3.59, 2.07, 19.33], [-8.96, 5.17, 19.34], [-7.17, 2.07, 19.34], [-5.38, 5.17, 19.34], [-7.17, 4.14, 20.8], [-5.38, 3.11, 22.26], [-7.17, 6.21, 22.26], [-8.96, 3.11, 22.26], [-7.17, 0.0, 22.26], [-6.54, 4.56, 24.98], [-1.74, 1.1, 25.42], [-3.41, 4.24, 25.96], [-4.97, 0.23, 26.9], [-7.5, -0.13, 27.22], [-8.65, 5.15, 29.64], [-7.33, 1.72, 29.82], [-4.45, 4.34, 29.7], [-2.88, 2.11, 28.29], [-10.76, -2.07, 7.86], [-5.41, 7.26, 7.6], [-7.17, -2.09, 7.59], [-8.94, -5.15, 7.59], [-10.75, -6.21, 9.01], [-1.81, 5.19, 10.53], [-0.0, 2.05, 10.53], [-8.94, -1.02, 10.53], [-7.17, -4.14, 10.57], [0.0, 0.0, 13.48], [-8.96, -3.11, 13.48], [-7.17, 6.21, 13.48], [-5.38, -3.11, 13.48], [-7.17, -4.14, 14.94], [-5.38, 7.25, 16.41], [-7.17, -2.07, 16.41], [-8.96, -5.17, 16.41], [-10.76, -2.07, 16.41], [-7.17, -4.14, 19.33], [-1.79, 5.17, 19.34], [0.0, 2.07, 19.34], [-8.96, -1.04, 19.34], [0.0, 4.14, 20.8], [-8.96, -3.1, 22.26], [0.0, 6.21, 22.26], [-1.79, 3.11, 22.26], [0.0, 0.0, 22.26], [-0.03, 3.89, 24.83], [-4.77, 7.55, 25.89], [-7.45, -1.9, 25.25], [-8.92, 6.82, 25.44], [-0.12, 12.28, 27.02], [-1.86, 8.43, 29.81], [-10.27, -3.58, 29.57], [-10.54, -0.22, 29.99], [-7.46, -3.99, 27.7], [-3.58, -2.07, 7.86], [-8.99, 1.05, 7.6], [-0.0, 10.33, 7.59], [-1.77, 7.27, 7.59], [-3.58, 6.21, 9.01], [-5.39, -1.02, 10.53], [-3.59, 8.26, 10.53], [-1.77, 11.4, 10.53], [-10.76, 2.07, 10.57], [-3.59, 6.21, 13.48], [-1.79, 9.31, 13.48], [0.0, 6.21, 13.48], [-8.96, 3.1, 13.48], [0.0, 8.28, 14.94], [-8.96, 1.04, 16.41], [0.0, 10.35, 16.41], [-1.79, 7.25, 16.41], [-3.59, -2.07, 16.41], [0.0, 8.28, 19.33], [-5.38, -1.04, 19.34], [-3.59, 8.28, 19.34], [-1.79, -1.04, 19.34], [-3.59, 10.35, 20.8], [-1.79, 9.32, 22.26], [-3.59, -0.0, 22.26], [-5.38, -3.1, 22.26], [-3.59, 6.21, 22.26], [-3.71, -1.93, 24.88], [-8.03, 1.84, 25.64], [-0.53, 10.13, 25.67], [-0.64, 6.5, 26.53], [-3.08, 6.33, 27.58], [-6.04, -1.24, 30.03], [-5.3, 7.81, 29.76], [-2.37, -0.69, 29.66], [-9.95, 2.55, 28.18], [-6.38, -1.81, 42.84], [-5.8, 0.86, 42.78], [-3.9, -0.94, 42.78], [-7.15, 0.4, 40.67], [-4.61, 1.32, 40.67], [-5.09, -1.4, 40.67], [-4.84, -0.04, 38.55], [-2.76, 10.58, 38.54], [-6.93, 1.76, 38.54], [-4.07, -2.26, 36.41], [-6.16, -0.46, 36.4], [-3.54, 0.36, 36.44], [-6.39, -1.81, 34.19], [-5.83, 0.82, 34.24], [-3.82, -0.91, 34.28], [-2.53, -0.49, 31.97], [-4.57, 1.32, 32.16], [-5.0, -1.32, 32.1], [-9.46, -5.36, 42.84], [-8.87, -2.69, 42.78], [-6.97, 7.93, 42.78], [-10.23, -3.14, 40.67], [-7.68, -2.23, 40.67], [-8.16, 7.47, 40.67], [-7.92, -3.59, 38.55], [-5.83, 7.03, 38.54], [-10.0, -1.79, 38.54], [-7.16, 6.62, 36.42], [-9.23, -4.0, 36.43], [-6.61, -3.15, 36.41], [-9.47, -5.37, 34.3], [-8.97, -2.73, 34.26], [-6.9, 7.96, 34.28], [-5.62, 8.32, 32.01], [-7.85, -2.26, 32.19], [-8.09, 7.52, 32.22], [-4.85, 6.17, 42.84], [-4.26, 8.85, 42.78], [-2.36, 7.04, 42.78], [-5.62, 8.39, 40.67], [-3.07, 9.31, 40.67], [-3.55, 6.58, 40.67], [-3.31, 7.94, 38.55], [-1.22, 6.15, 38.54], [-5.39, -2.68, 38.54], [-2.54, 5.74, 36.41], [-4.62, 7.53, 36.42], [-2.0, 8.37, 36.42], [-4.85, 6.17, 34.28], [-4.35, 8.82, 34.29], [-2.26, 7.08, 34.28], [-1.02, 7.52, 31.92], [-3.22, 9.26, 32.2], [-3.44, 6.67, 32.25], [-1.77, 9.72, 42.84], [-1.19, -0.03, 42.78], [-10.05, 4.38, 42.78], [-2.54, -0.48, 40.67], [0.0, 0.44, 40.67], [-0.48, 10.13, 40.67], [-0.24, 11.49, 38.55], [-8.91, 3.48, 38.54], [-2.32, 0.87, 38.54], [-10.22, 3.06, 36.41], [-1.54, 11.06, 36.42], [-9.69, 5.7, 36.43], [-1.79, 9.72, 34.25], [-1.28, -0.07, 34.28], [-9.96, 4.41, 34.29], [-8.69, 4.86, 31.98], [-0.08, 0.39, 32.24], [-0.36, 10.2, 32.23], [-7.92, 2.62, 42.84], [-7.33, 5.3, 42.78], [-5.44, 3.49, 42.78], [-8.69, 4.84, 40.67], [-6.14, 5.76, 40.67], [-6.63, 3.03, 40.67], [-6.38, 4.39, 38.55], [-4.3, 2.6, 38.54], [-8.47, 6.19, 38.54], [-5.61, 2.16, 36.41], [-7.69, 3.96, 36.43], [-5.08, 4.82, 36.43], [-7.92, 2.62, 34.27], [-7.44, 5.26, 34.3], [-5.34, 3.53, 34.3], [-4.11, 3.97, 32.0], [-6.28, 5.69, 32.26], [-6.53, 3.1, 32.24], [-3.31, 1.74, 42.84], [-2.72, 4.41, 42.78], [-0.83, 2.61, 42.78], [-4.08, 3.95, 40.67], [-1.53, 4.87, 40.67], [-2.02, 2.15, 40.67], [-1.77, 3.51, 38.55], [-10.44, -4.5, 38.54], [-3.86, 5.3, 38.54], [-1.01, 1.3, 36.4], [-3.08, 3.1, 36.44], [-0.46, 3.94, 36.39], [-3.32, 1.73, 34.33], [-2.81, 4.37, 34.29], [-0.77, 2.64, 34.23], [-10.26, -3.23, 31.93], [-1.66, 4.78, 32.22], [-2.07, 2.15, 32.17], [-0.24, 5.28, 42.84], [-10.41, 1.75, 42.78], [-8.51, -0.05, 42.78], [-1.01, 7.5, 40.67], [-9.22, 2.21, 40.67], [-9.7, -0.52, 40.67], [-9.45, 0.85, 38.55], [-7.37, -0.95, 38.54], [-0.78, 8.85, 38.54], [-8.69, -1.37, 36.39], [-0.01, 6.63, 36.41], [-8.14, 1.25, 36.41], [-0.22, 5.28, 34.19], [-10.49, 1.72, 34.27], [-8.42, -0.02, 34.24], [-7.12, 0.43, 31.94], [-9.3, 2.13, 32.22], [-9.6, -0.43, 32.05]], "largest_force_eV_per_A": 0.058}, "notes_on_the_results": {"warnings": ["The Fermi level has reached r²SCAN's own conduction band, whose carriers hold it back, so the barriers are less sure. The edges are read just behind the relaxed atoms.", "A negative barrier's size isn't reliable, since the edges were corrected after the charge had settled, and the k-mesh misses the band's extremum. It means that there is little or no barrier, and that the other is about the gap.", "The joined cell has rearranged, moving an atom of Cl in Rb₂PbCl₆ by 3.7 Å, and another search could end elsewhere.", "The crystals have begun to react or mix, and the values include that. These atoms have lost at least half of their shortest bonds to their own crystal, and are bonded to the other: 5 Cl of Rb₂PbCl₆ (from Pb to Ti) and 2 Cl of Rb₂PbCl₆ (from Pb to Si)."]}, "run_times": ["structure search with the learned potential PET-MAD and D3 (234 atoms): 528 s on 16 vCPUs (Intel Xeon).", "r²SCAN+rVV10 potentials and edges of a bulk crystal in our DFT code (9 atoms): 5 s on 16 vCPUs (AMD EPYC).", "HSE06 band edges of a bulk crystal in our DFT code (9 atoms): 6 s on 16 vCPUs (AMD EPYC).", "r²SCAN+rVV10 relaxation of a slab in our DFT code, 3 runs (108 to 234 atoms): 71 to 845 s each on 16 vCPUs (AMD EPYC, Intel Xeon).", "r²SCAN+rVV10 single point of a slab in our DFT code (234 atoms): 676 s on 60 vCPUs (Intel Xeon).", "r²SCAN+rVV10 single point of a slab in our DFT code, 2 runs (108 to 126 atoms): 69 to 105 s each on 16 vCPUs (AMD EPYC)."]}